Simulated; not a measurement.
{"series": "The size of Li on a site of Al in crystals with a gap, at the charge -2", "what_changes": "the host", "about": "These values are gathered from the members' own records, and the series may have further members that aren't given here. A pair of members is compared in the methods that have both. The methods disagree on it if two put it in opposite orders, each by more than any stated margin, and it's otherwise too close to tell if one is within that margin. Signs are counted likewise. A percentage is null where the mean size is within the margin. Agreement between methods doesn't show that they're right.", "quantities": [{"quantity": "the relaxation volume with the Fermi level tied to the valence band's edge, in Å³", "methods_and_checks": ["Plane-wave PAW DFT, from supercells' stresses, with each method on its own lattice. Against measurements, and as a share of their mean size, HSE06 missed the volumes of 12 dopants in Si, Ge, GaAs and diamond by 20% on average, the pressure shifts of 16 levels in Si, Ge, GaAs and InP by 19%, and the traceless dipoles of 6 defects in Si and diamond by 26%, with every clear sign right. Most of those levels' shifts are largely the band's own. No other host was checked, and so no oxide or nitride."], "members": [{"member": "wurtzite AlN", "HSE06": 4.0, "DD-r²SCAN": 4.0, "r²SCAN": 3.8}, {"member": "α-Al2O3", "HSE06": 4.4, "DD-r²SCAN": 4.3, "r²SCAN": 4.2, "HSEsol": 4.0}], "agreement": {"margin": 0.7, "all methods": {"on_each_member's_sign": {"agree": 2, "disagree": 0}, "on_each_pair's_order": {"agree": 0, "disagree": 0, "too_close_to_tell": 1}}, "DD-r²SCAN against HSE06": {"on_each_member's_sign": {"agree": 2, "disagree": 0}, "on_each_pair's_order": {"agree": 0, "disagree": 0, "too_close_to_tell": 1}, "mean_difference": -0.05, "mean_absolute_difference_as_percent_of_the_mean_size": 1.2, "mean_absolute_difference_in_changes_between_members_as_percent_of_their_mean_size": null}, "r²SCAN against HSE06": {"on_each_member's_sign": {"agree": 2, "disagree": 0}, "on_each_pair's_order": {"agree": 0, "disagree": 0, "too_close_to_tell": 1}, "mean_difference": -0.2, "mean_absolute_difference_as_percent_of_the_mean_size": 4.8, "mean_absolute_difference_in_changes_between_members_as_percent_of_their_mean_size": null}}}]}